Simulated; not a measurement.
{"material": "amorphous Si₇₅Al₂₅ oxynitride with 25% N", "family": "silicate, aluminate and oxynitride glasses", "design": {"Al": 25, "Mg": 0, "Sr": 0, "La": 0, "Y": 0, "Sc": 0, "Ta": 0, "Ti": 0, "nitrogen": 25}, "nominal_atomic_percent": {"Si": 28.12, "Al": 9.38, "O": 46.88, "N": 15.62}, "method": "One small cell of this glass, which a learned potential quenched from the melt. r²SCAN in the DFT code relaxed the atoms without spin, in a cell whose volume the potential had set, and HSE06 was run on the result. A gap lies between a cell's highest filled and lowest empty levels at Γ, so tail and defect states count. The formation energy is from the elements' crystals and O₂ and N₂ molecules, with no correction. The quench is many orders of magnitude faster than any real melt's, and the glass has no hydrogen or pores, so a deposited film may be denser or lighter. This composition may crystallise, unmix or lose nitrogen when it is really melted.", "check_against_measurements": "None of these values has been checked against measurements.", "atoms_in_the_cell": {"Al": 8, "N": 12, "O": 38, "Si": 22}, "shows_crystalline_order": false, "formation_energy_ev_per_atom": -2.411, "r2scan_gap_ev": 3.855, "hse06_gap_ev": 4.814, "relaxation": {"converged": true, "steps": 6, "energy_change_ev": -0.087, "largest_force_left_ev_per_angstrom": 0.048}, "structure_from_the_learned_potential": {"cubic_cell_side_angstrom": 10.092, "positions_angstrom": {"Al": [[5.042, 5.973, 5.583], [7.275, 7.815, 2.099], [4.316, 3.061, 7.366], [4.064, 3.425, 4.187], [6.163, 1.732, 2.191], [10.02, 1.099, 9.175], [1.835, 5.608, 4.782], [8.728, 4.052, 5.2]], "N": [[3.475, 5.327, 1.262], [6.106, 9.61, 8.201], [4.8, 6.27, 9.523], [0.643, 9.991, 7.98], [5.858, 7.708, 5.866], [6.446, 3.556, 1.792], [2.235, 3.95, 3.539], [0.017, 9.424, 2.98], [3.999, 9.25, 4.392], [1.266, 6.378, 3.151], [5.177, 4.887, 4.088], [4.606, 1.809, 3.335]], "O": [[8.34, 8.843, 6.786], [6.189, 2.239, 7.254], [1.131, 7.459, 8.082], [7.543, 2.528, 9.41], [1.496, 8.622, 5.001], [7.803, 1.064, 2.533], [3.078, 8.774, 7.011], [6.178, 6.283, 1.993], [6.846, 8.486, 0.535], [2.441, 5.305, 8.512], [8.913, 7.283, 2.078], [2.889, 0.034, 2.001], [5.701, 0.823, 0.678], [8.245, 3.706, 6.815], [4.009, 1.277, 7.301], [2.779, 9.203, 9.522], [3.278, 6.67, 5.334], [7.074, 7.044, 8.143], [4.124, 7.991, 1.434], [0.015, 3.148, 4.793], [1.388, 8.017, 1.173], [5.451, 5.178, 7.136], [4.16, 3.581, 9.044], [6.954, 4.872, 9.396], [1.198, 4.453, 0.99], [0.402, 2.727, 9.286], [10.01, 5.247, 8.807], [8.67, 1.214, 7.716], [0.886, 5.503, 6.264], [6.565, 8.725, 3.398], [1.93, 1.116, 4.166], [3.635, 3.594, 5.876], [6.101, 0.19, 5.669], [9.828, 0.465, 5.448], [7.836, 4.786, 3.925], [8.862, 4.159, 0.821], [0.254, 1.977, 2.482], [9.448, 0.414, 0.538]], "Si": [[7.707, 2.567, 7.792], [1.908, 8.88, 8.166], [5.703, 8.97, 4.718], [2.776, 8.841, 1.01], [3.53, 0.532, 3.424], [7.369, 3.78, 0.39], [5.474, 0.703, 7.094], [1.072, 5.869, 7.853], [0.085, 4.126, 9.985], [4.71, 6.507, 1.119], [0.333, 7.712, 2.412], [3.036, 8.327, 5.462], [2.027, 5.124, 2.192], [9.424, 10.025, 6.919], [1.066, 2.662, 3.7], [6.451, 4.778, 3.018], [6.198, 9.711, 9.9], [6.836, 8.291, 7.169], [3.608, 4.991, 9.586], [6.074, 5.842, 8.499], [9.325, 0.694, 2.12], [0.75, 9.915, 4.393]]}}, "structure_relaxed_by_dft": {"cubic_cell_side_angstrom": 10.092, "positions_angstrom": {"Al": [[5.051, 5.97, 5.59], [7.269, 7.822, 2.104], [4.253, 3.018, 7.398], [4.06, 3.419, 4.208], [6.134, 1.744, 2.166], [10.047, 1.105, 9.18], [1.821, 5.595, 4.787], [8.729, 4.056, 5.182]], "N": [[3.476, 5.332, 1.256], [6.119, 9.606, 8.193], [4.812, 6.26, 9.524], [0.662, 9.995, 7.976], [5.872, 7.713, 5.854], [6.444, 3.572, 1.777], [2.245, 3.958, 3.535], [0.01, 9.431, 2.973], [3.999, 9.258, 4.4], [1.24, 6.369, 3.167], [5.184, 4.87, 4.096], [4.602, 1.805, 3.335]], "O": [[8.35, 8.845, 6.78], [6.176, 2.223, 7.278], [1.117, 7.45, 8.122], [7.589, 2.529, 9.408], [1.5, 8.643, 5.011], [7.796, 1.092, 2.5], [3.077, 8.728, 7.022], [6.172, 6.3, 2.014], [6.859, 8.503, 0.538], [2.446, 5.293, 8.513], [8.908, 7.276, 2.087], [2.867, 0.014, 2.009], [5.7, 0.829, 0.643], [8.224, 3.682, 6.782], [3.994, 1.239, 7.304], [2.771, 9.193, 9.535], [3.276, 6.663, 5.323], [7.103, 7.053, 8.148], [4.113, 7.986, 1.438], [0.039, 3.18, 4.791], [1.371, 8.006, 1.174], [5.458, 5.202, 7.136], [4.157, 3.56, 9.062], [6.983, 4.866, 9.357], [1.194, 4.501, 0.983], [0.455, 2.721, 9.315], [10.003, 5.215, 8.787], [8.685, 1.219, 7.716], [0.883, 5.529, 6.274], [6.567, 8.76, 3.396], [1.93, 1.125, 4.169], [3.614, 3.567, 5.897], [6.089, 0.214, 5.664], [9.81, 0.453, 5.441], [7.843, 4.813, 3.916], [8.871, 4.14, 0.833], [0.241, 1.991, 2.487], [9.446, 0.411, 0.532]], "Si": [[7.698, 2.556, 7.785], [1.909, 8.86, 8.176], [5.704, 8.989, 4.719], [2.761, 8.819, 1.019], [3.519, 0.536, 3.42], [7.378, 3.785, 0.376], [5.469, 0.704, 7.098], [1.076, 5.862, 7.868], [0.088, 4.125, 9.987], [4.71, 6.507, 1.113], [0.326, 7.716, 2.416], [3.037, 8.319, 5.462], [2.031, 5.137, 2.188], [9.43, 10.036, 6.927], [1.074, 2.675, 3.69], [6.451, 4.779, 3.015], [6.211, 9.712, 9.882], [6.851, 8.288, 7.168], [3.613, 4.981, 9.591], [6.083, 5.852, 8.491], [9.316, 0.709, 2.106], [0.745, 9.918, 4.383]]}}, "run_times": ["a learned potential's quench at 7 K/ps in LAMMPS, 4 melts to a run, 4 runs (400 atoms): 4,167 to 4,818 s each on 4 vCPUs (AMD EPYC).", "a learned potential's quench of 6 small cells in LAMMPS (80 atoms): 400 s on 4 vCPUs (AMD EPYC).", "r²SCAN relaxation, 6 runs (80 atoms): 21 to 39 s each on 16 vCPUs (Intel Xeon).", "r²SCAN single point, 6 runs (80 atoms): 6 to 17 s each on 16 vCPUs (AMD EPYC, Intel Xeon).", "HSE06 single point, 6 runs (80 atoms): 17 to 21 s each on 16 vCPUs (Intel Xeon)."]}